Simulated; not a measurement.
{"series": "Adsorption of MgCp2 on the bare nonpolar faces of hexagonal semiconductors", "what_changes": "the compound", "about": "These values are gathered from the members' own records, and the series may have further members that aren't given here. A pair of members is compared in the methods that have both. The methods disagree on it if two put it in opposite orders, each by more than any stated margin, and it's otherwise too close to tell if one is within that margin. Signs are counted likewise. A percentage is null where the mean size is within the margin. Agreement between methods doesn't show that they're right.", "quantities": [{"quantity": "adsorption energy, in eV", "methods_and_checks": ["Plane-wave PAW DFT, with one adsorbate in a periodic slab's cell. A learned potential proposed the poses, r²SCAN+rVV10 relaxed the best, and the other functionals took its lowest structure, which they relaxed again on metals and left as it was elsewhere, so another form may be lower in them. Each value is for the lowest structure found in which the adsorbate stays whole, counted from the clean slab and the free adsorbate, and is negative for binding. A member that reacted in every start, or in effect in its lowest structure, is missing. Reactions weren't searched for and no barrier was calculated, so a member with no remark on a lower product may be only metastable too. Members can also differ in their cell, as each one's coverage shows, and unlike surfaces in their slab's thickness and in how fully they're ended."], "members": [{"member": "bare AlN(10-10)", "note": "1.1 per nm²; Mg bonded to the surface's Al at 2.62 Å, with 3 Mg–C bonds much stretched; its class is unchecked against measurements; its own record has a doubt", "r²SCAN+rVV10": -3.49, "rev-vdW-DF2": -3.21, "RPBE-D3": -3.38, "HSE06-D3": -3.93, "ωB97M-V": -3.6}, {"member": "bare GaN(10-10)", "note": "1.0 per nm²; Mg bonded to the surface's N at 2.09 Å, with 6 Mg–C bonds much stretched; its class is unchecked against measurements; its own record has a doubt", "r²SCAN+rVV10": -3.05, "rev-vdW-DF2": -2.74, "RPBE-D3": -2.89, "HSE06-D3": -3.34, "ωB97M-V": -3.15}, {"member": "bare wurtzite ZnO(10-10)", "note": "0.7 per nm²; Mg bonded to the surface's O at 1.99 Å, with 5 Mg–C bonds much stretched; its class is unchecked against measurements; its own record has a doubt", "r²SCAN+rVV10": -3.25, "rev-vdW-DF2": -2.87, "RPBE-D3": -3.17, "HSE06-D3": -3.28, "ωB97M-V": -3.26}], "agreement": {"margin": 0.05, "all methods": {"on_each_member's_sign": {"agree": 3, "disagree": 0}, "on_each_pair's_order": {"agree": 2, "disagree": 1}}, "rev-vdW-DF2 against r²SCAN+rVV10": {"on_each_member's_sign": {"agree": 3, "disagree": 0}, "on_each_pair's_order": {"agree": 3, "disagree": 0}, "mean_difference": 0.323, "mean_absolute_difference_as_percent_of_the_mean_size": 9.9, "mean_absolute_difference_in_changes_between_members_as_percent_of_their_mean_size": 22.7}, "RPBE-D3 against r²SCAN+rVV10": {"on_each_member's_sign": {"agree": 3, "disagree": 0}, "on_each_pair's_order": {"agree": 3, "disagree": 0}, "mean_difference": 0.117, "mean_absolute_difference_as_percent_of_the_mean_size": 3.6, "mean_absolute_difference_in_changes_between_members_as_percent_of_their_mean_size": 18.2}, "HSE06-D3 against r²SCAN+rVV10": {"on_each_member's_sign": {"agree": 3, "disagree": 0}, "on_each_pair's_order": {"agree": 2, "disagree": 1}, "mean_difference": -0.253, "mean_absolute_difference_as_percent_of_the_mean_size": 7.8, "mean_absolute_difference_in_changes_between_members_as_percent_of_their_mean_size": 93.2}, "ωB97M-V against r²SCAN+rVV10": {"on_each_member's_sign": {"agree": 3, "disagree": 0}, "on_each_pair's_order": {"agree": 3, "disagree": 0}, "mean_difference": -0.0733, "mean_absolute_difference_as_percent_of_the_mean_size": 2.2, "mean_absolute_difference_in_changes_between_members_as_percent_of_their_mean_size": 22.7}}}]}